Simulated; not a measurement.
{"formula": "Cm3PS2", "space_group": "Immm", "property": "magnetic ground state among collinear orders", "method": {"name": "r²SCAN", "program": "dft", "known_error": "On compounds of Ce, Yb and the actinides in our tests, it told rightly whether a magnet has a net moment or is an antiferromagnet in 29 of 41, and gave moments to 30 of 43 that have no magnetic order."}, "notes": ["The moments are spins alone, and a site's is that within a sphere whose radius is about 0.4 of its atom's shortest bond.", "A label such as Cm1 counts that element's sites, in the structure's order.", "The values with spin–orbit coupling rest on a further run, with no atom moved and the spins started along c. All the others leave it out.", "Nearly all the compounds of Cm from which the hull is built are copies of like elements' compounds, so a missing competing phase is likelier than usual.", "r²SCAN can choose the wrong magnetic order in a metal."], "caution": "Some of these results are doubtful; see the notes after them.", "values": {"magnetic_order": "antiferromagnetic", "kind_of_order_is_decided_in_this_method": true, "net_moment_μB_per_formula_unit": 0.0, "site_moments_μB": {"Cm1": [6.71, -6.71], "Cm2": [6.69, -6.69]}, "with_spin_orbit": {"sizes_of_spin_moments_μB": {"Cm": 6.53}}, "without_it_on_the_same_k_points": {"sizes_of_spin_moments_μB": {"Cm": 6.7}}, "list_of_orders": [{"order": "the ground state's order (spins opposed in none of the Cm2–Cm2 pairs at 3.92 Å, half of the Cm1–Cm2 pairs at 4.00 Å, none at 4.07 Å, all of the Cm2–Cm2 pairs at 5.68 Å and all of the Cm1–Cm2 pairs at 5.73 Å)", "energy_meV_per_magnetic_atom": -70}, {"order": "spins opposed in all of the Cm2–Cm2 pairs at 3.92 Å, half of the Cm1–Cm2 pairs at 4.00 Å, all at 4.07 Å, all of the Cm2–Cm2 pairs at 5.68 Å and all of the Cm1–Cm2 pairs at 5.73 Å", "energy_meV_per_magnetic_atom": -67}, {"order": "spins opposed in none of the Cm2–Cm2 pairs at 3.92 Å, half of the Cm1–Cm2 pairs at 4.00 Å, all at 4.07 Å, all of the Cm2–Cm2 pairs at 5.68 Å and none of the Cm1–Cm2 pairs at 5.73 Å", "energy_meV_per_magnetic_atom": -62}, {"order": "parallel spins", "energy_meV_per_magnetic_atom": 0}]}, "structure": {"cell": {"a": 4.032, "b": 5.68, "c": 12.041}, "sites": [["Cm", "2a", 0, 0, 0], ["Cm", "4i", 0, 0, 0.3373], ["P", "2d", 0.5, 0, 0.5], ["S", "4j", 0.5, 0, 0.167]], "relaxed_in": "r²SCAN", "starting_structure": "a guess, made by putting other elements into another crystal's structure, with its cell estimated from like compounds, by learned potentials and a fit to DFT's volumes"}, "ground_state": {"method": "r²SCAN", "program": "dft", "energy_above_hull_meV_per_atom": 0}, "notes_on_the_results": {"notes": ["By their coarse meshes of k-points, the list's energies can be several meV off.", "Spins are parallel out to 3.92 Å, and opposed in half of the Cm1–Cm2 pairs at 4.00 Å and in all of the Cm1–Cm1 pairs at 4.03 Å. The spins form alternating (110) layers, 3.3 Å apart. The pairs that S bridges at over 140° are Cm–S–Cm at 5.68 Å (178°) and 5.72 Å (179°), all opposed.", "This is the lowest state found from 11 collinear starts. The list's distances and energies, per Cm, are from rougher runs with fewer k-points, on the structure relaxed from parallel spins. With the two compared states relaxed and with the full k-points, this state lies 68 meV per Cm below parallel spins. The list leaves out further states, from −50 up.", "In its magnetic order, a distortion strains the crystal by up to 0.4%, which is averaged out in the structure that is given."]}}